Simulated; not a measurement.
{"formula": "CaSc5", "space_group": "Cm", "property": "orbital make-up of the electronic states", "method": {"name": "r²SCAN, with Löwdin's projections of the states", "program": "our DFT code", "known_error": "In our tests on 61 crystals, our DFT code and VASP agreed within 0.05 eV on a centre and 1 point on a share nine times in ten, but another choice of orbitals often changes a share by 10 to 60% of itself, and typically moves a centre by 0.1 eV, or by 0.3 for an early metal's d and 0.7 for a metal's p."}, "notes": ["Our DFT code projects the states on free atoms' orbitals, made orthogonal by Löwdin's method, and our own script averages over energy, so counts and shares are approximate.", "A shell's centre is the mean energy of the middle 80% of its filled states, over all its element's atoms, and its marks are the means around their 10% and 90% points. Its count includes its share of the bonds, so a formally empty shell has one too.", "Energies are from the Fermi level, and states are counted down to −17 eV. A shell may have gaps between its marks, so its centre is a mean and needn't be a level. Weight in a distant band can pull a mark far out, and the centre too.", "Densities of states are of both spins, and are converged to about 5%, except beside narrow peaks and in dips. Those at the Fermi level are averaged over about 0.1 eV, so beside a steep edge they take in its tail.", "The rest of the states lies in shells that aren't named, such as most elements' outer s, or in no orbital, as between the atoms. Most metals' empty p shells aren't projected on, so their neighbours' counts and shares take in part of that weight.", "The empty d shell of Ca is projected on for the shares, and not for the counts.", "The d shells of Ca and Sc are wide enough to take in part of the neighbours' states, so their weight in the filled states and at the Fermi level can be too high.", "The remaining notes are on the crystal's structure and ground state.", "r²SCAN can give a metal moments that are too large, or that the real one lacks, and can choose the wrong order."], "structure": {"cell": {"a": 12.469, "b": 3.362, "c": 8.004, "beta": 105.39}, "sites": [["Ca", "2a", 0, 0, 0], ["Sc", "2a", 0.0571, 0, 0.601], ["Sc", "2a", 0.3255, 0, 0.6572], ["Sc", "2a", 0.3783, 0, 0.2891], ["Sc", "2a", 0.6689, 0, 0.3449], ["Sc", "2a", 0.7274, 0, 0.9351]], "relaxed_in": "r²SCAN", "starting_structure": "a guess, made by putting other elements into a known structure and scaling its cell"}, "values": {"filled_shells": {"Sc 3d": {"electrons_per_atom": 1.9, "centre_eV": -0.8, "lower_mark_eV": -1.8, "upper_mark_eV": -0.2}}, "states_at_the_fermi_level_per_eV_per_atom": 0.75, "mean_states_per_eV_per_atom_in_ranges_from_the_fermi_level": {"−1.5 to 0 eV": 1.18, "−0.3 to 0 eV": 1.01, "0 to 0.3 eV": 0.71, "0 to 1.5 eV": 1.56}, "shares_at_the_fermi_level_percent": {"Sc 3d": 74, "Ca 3d": 9, "the rest": 17}, "states_at_the_fermi_level_per_eV_per_atom_of_its_element": {"Ca 3d": 0.38, "Sc 3d": 0.67}}, "ground_state": {"method": "r²SCAN", "program": "our DFT code", "energy_above_hull_meV_per_atom": 104, "magnetic_order": "antiferromagnetic"}, "notes_on_the_results": {"notes": ["Within 1.5 eV of the Fermi level the density of states, per eV and atom and averaged over about 0.1 eV, is highest (2.36) at the upper end of that range. Within 1.5 eV of the Fermi level it is lowest (0.68) at +0.10 eV."]}, "run_times": {"this_property": ["Our DFT code, r²SCAN single point with density of states, 2 runs (12 atoms, 11×11×11 k-mesh, 20×20×20 k-mesh for the density of states, spin-polarised): 14 to 20 min each on 16 vCPUs (AMD EPYC).", "Of these, the runs added for the analysis of the shells (methods run: r²SCAN) used 3.7 vCPU-hours.", "Of these, the runs added for the analysis of the Fermi level (methods run: r²SCAN) used 5.3 vCPU-hours.", "A calculation may also rest on runs that weren't added for it."]}}